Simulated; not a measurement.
{"property": "cleavage with guests", "host": "Ir", "host_structure": "fcc", "plane": "(1 1 1)", "guest": "P on Ir sites", "coverage": "3.91 per nm², which is 1 in 4 of the plane's own cells", "series": ["The cleavage of fcc Ir on (1 1 1), with guests on Ir sites, 1 in 4 cells", "The cleavage of fcc Ir on (1 1 1), with P on Ir sites"], "definition": "The guests lie in an ordered sheet at the cut. The work of separation is the energy to part the crystal at a cut, per unit area, and so is the sum of the two new faces' energies. The rigid one moves the two sides apart with no atom relaxed, and the traction is its slope with the opening. The relaxed work's change for each guest is the guest's energy on the new face less that in the crystal, which is the segregation energy in Rice and Wang's theory of embrittlement. A negative one weakens the crystal. The number of guests is fixed, as in a fast fracture, and every cell is neutral. The relaxed work takes them from their lowest form in the crystal to their lowest on a face, and the rigid one parts the crystal as it has relaxed around them. The rigid values are those of one cut. The cut one layer further along, or one that leaves the guests on the other half, can be weaker. Other defects of the same atoms in the crystal, such as an interstitial guest beside a vacancy, weren't searched, and may be lower. The z axis is the plane's normal, so a slab's upper face is (1 1 1).", "method": "r²SCAN in VASP 6.6.1 (a patched build), on 28 sites that are 15.5 Å thick, in a cell of 5.44 × 5.44 Å at 60°, with about 12.5 Å of vacuum once they're apart. The learned potential PET-MAD ranked the plane's cuts, of which r²SCAN's lowest was taken, and searched the clean faces for a reconstruction in this cell. It then relaxed the guest from the faces' outermost Ir sites, and from each sort of Ir site in the crystal, in 22 relaxations. r²SCAN relaxed the lowest forms, and every value and structure here is DFT's. In the crystal the plane's lattice and the cell's lean were held, and its height relaxed on the coarser mesh, so the traction at no opening isn't quite zero. The guest was given no moment of its own in its relaxations. In the guest's relaxations, the host's own atoms were given moments only on a face whose clean form has some. Proposed forms in which a layer peels off, or a whole dense plane of a clean face slides onto other sites, were left out, since in a metastable crystal they begin another phase. The slab's middle, with 4 of its atoms, was held as in the crystal. The rest was relaxed on 25 k-points, and the energy is on 75 k-points, with Methfessel–Paxton smearing of 0.16 eV and, where its faces differ, a dipole correction. A relaxation had that only if the slab has a gap and its two vacuum levels differ by over 1 eV. The closed cell has the same points in the plane, and its cut was opened by lengthening its third vector, with fewer points along that as it opens, which can move the curve's tail by up to 3% of the work. All values are from plane waves to 600 eV and the PAW datasets Ir_sv_GW and P_h. Stresses were corrected for the basis's Pulay stress. Moments, parallel on each face, were tried on any d elements among the atoms that lose bonds. A magnetic state is given if it's over 4 meV lower, so where moments are just setting in, a traction can be too high by a few per cent of the peak. PBEsol, RPBE and r²SCAN+rVV10 repeated the key energies, and the traction at r²SCAN's peak, as single points on its structures, strained to their own lattices, but for r²SCAN+rVV10, which is on r²SCAN's. The other functionals had the starting moments of r²SCAN's magnetic states, and tried no others. Bader's charges are from critic2. Neighbours are listed out to 3.32 Å, or to 1.22 times the nearest one's distance if that is more, and gaps are those on the k-mesh. There is no spin–orbit coupling, zero-point motion or temperature.", "known_errors": "On the cases calculated so far, the main method missed its check against published measurements, most of them taken from abstracts or at second hand: against solutes' measured enthalpies of segregation to elements' surfaces, the sign was right in 63 of 69. The size was off by 85% (0.33 eV) at the median of 30, and typically 1.7 times the measured one, and the order was right in 87% of the pairs whose measurements differ by over 30%. In a few tests, a finer k-mesh, a thicker slab or single points in a second code, our DFT code, moved a guest's change in the relaxed work by about 0.01 eV, or under 1% of its cell's work. A harder search of 9 random cases moved none by over 0.01 eV. Those forms are included, but a face, or a guest on a site, may have a lower one too. The changes in the rigid work and the traction depend far more on the guest's form, and on how it lies to the cut: with N in AlN, two equally low forms give the first as 0.0 and −1.0 eV. ", "change_in_the_relaxed_work_eV_per_guest": {"r2SCAN": -1.43, "PBEsol": -1.34, "RPBE": -1.28, "r2SCAN+rVV10": -1.5}, "agreement_on_that_change": "The methods agree on the sign. They span 0.22 eV, or 16% of their mean size.", "change_in_the_relaxed_work_percent": {"r2SCAN": -17.7, "PBEsol": -15.9, "RPBE": -18.9, "r2SCAN+rVV10": -15.9}, "change_in_the_rigid_work_eV_per_guest": {"r2SCAN": -1.33, "PBEsol": -1.28, "RPBE": -1.19, "r2SCAN+rVV10": -1.41}, "change_in_the_peak_traction_percent": {"r2SCAN": -18.2, "PBEsol": -16.8, "RPBE": -18.2, "r2SCAN+rVV10": -17.6}, "agreement_on_the_traction's_change": "The methods agree on the sign. They span 1.4 percentage points, or 8% of their mean size.", "relaxed_work_of_separation_J_per_m2": {"with_guests": {"r2SCAN": 4.15, "PBEsol": 4.48, "RPBE": 3.37, "r2SCAN+rVV10": 4.96}, "clean": {"r2SCAN": 5.04, "PBEsol": 5.33, "RPBE": 4.15, "r2SCAN+rVV10": 5.9}}, "peak_traction_GPa": {"with_guests": {"r2SCAN": 34.7, "PBEsol": 37.2, "RPBE": 30.5, "r2SCAN+rVV10": 37.1}, "clean": {"r2SCAN": 42.5, "PBEsol": 44.7, "RPBE": 37.3, "r2SCAN+rVV10": 45.1}}, "cut": {"bonds_broken_in_the_cell": "12 Ir–Ir of 2.72 Å", "outermost_atoms": "4 Ir on both faces", "gap_between_its_atomic_planes_ang": 2.22}, "perfect_crystal_r2SCAN": {"space_group": "Fm-3m (225)", "conventional_cell_to_which_the_indices_refer": {"a_ang": 3.843}, "atoms": [{"element": "Ir", "neighbours_ang": "12 Ir at 2.718", "bader_charge_e": 0.0}]}, "guest_in_the_crystal_r2SCAN": {"distance_from_the_cut's_middle_ang": 1.09, "neighbours_ang": "1 Ir at 2.317, 1 Ir at 2.406, 1 Ir at 2.427, 1 Ir at 2.438, 1 Ir at 2.449, 1 Ir at 2.770, 1 Ir at 2.859, 1 Ir at 3.070, 2 Ir at 3.098, 2 Ir at 3.117", "bader_charge_e": 0.3, "expansion_along_the_normal_on_the_coarser_mesh_ang": 0.03, "that_on_the_finer_mesh_estimated_from_its_remaining_stress_ang": 0.01, "starts_on_the_coarser_mesh": [{"start": "one of the search's", "energy_eV": 0.36, "distance_from_the_cut's_middle_ang": 1.1, "neighbours_ang": "6 Ir at 2.707, 6 Ir at 2.718"}, {"start": "one of the search's", "ended": "as the one given"}], "structure": {"cell_ang": [[5.435, 0.0, 0.0], [2.718, 4.707, 0.0], [-2.718, -1.569, 15.566]], "atoms_ang": ["Ir 1.363 0.788 1.108", "Ir 2.709 1.576 3.332", "Ir 4.068 2.356 5.564", "Ir 5.431 3.145 7.792", "Ir 6.786 3.927 9.982", "Ir 8.137 4.665 12.207", "Ir 2.749 3.126 1.096", "Ir 4.070 3.922 3.338", "Ir 5.423 4.715 5.559", "Ir 6.785 5.500 7.789", "Ir 8.148 6.274 10.008", "Ir 9.498 7.007 12.263", "Ir 10.836 7.802 14.468", "Ir 4.074 0.762 1.139", "Ir 5.429 1.570 3.338", "Ir 6.783 2.365 5.557", "Ir 8.140 3.147 7.789", "Ir 9.507 3.920 10.006", "Ir 10.881 4.688 12.208", "Ir 12.303 5.500 14.439", "Ir 5.458 3.125 1.124", "Ir 6.782 3.930 3.365", "Ir 8.140 4.710 5.553", "Ir 9.505 5.494 7.781", "Ir 10.860 6.279 10.016", "Ir 12.219 7.049 12.237", "Ir 13.502 7.997 14.456", "P 9.242 6.001 14.481"]}}, "guest_on_a_face_r2SCAN": {"face": "upper", "height_over_the_host's_outermost_atom_ang": 0.1, "neighbours_ang": "1 Ir at 2.320, 2 Ir at 2.337, 1 Ir at 2.407, 1 Ir at 2.932, 1 Ir at 3.121, 1 Ir at 3.165, 2 Ir at 3.218", "bader_charge_e": 0.24, "work_function_eV": {"upper_face": 5.16, "lower_face": 5.53}, "starts_on_the_coarser_mesh": [{"start": "one of the search's", "ended": "as the one given"}], "structure": {"cell_ang": [[5.435, 0.0, 0.0], [2.718, 4.707, 0.0], [0.0, 0.0, 25.8]], "atoms_ang": ["Ir 1.361 0.777 6.300", "Ir 2.719 1.561 8.463", "Ir 4.078 2.340 10.678", "Ir 5.435 3.138 12.907", "Ir 6.791 3.921 15.093", "Ir 8.142 4.647 17.316", "Ir 2.721 3.130 6.300", "Ir 4.079 3.911 8.464", "Ir 5.437 4.699 10.674", "Ir 6.794 5.492 12.907", "Ir 8.159 6.270 15.141", "Ir 9.494 6.974 17.407", "Ir 10.842 7.774 19.529", "Ir 4.079 0.777 6.302", "Ir 5.437 1.559 8.462", "Ir 6.795 2.347 10.672", "Ir 8.153 3.138 12.907", "Ir 9.509 3.916 15.132", "Ir 10.885 4.690 17.314", "Ir 12.404 5.518 19.522", "Ir 5.438 3.130 6.301", "Ir 6.796 3.913 8.464", "Ir 8.154 4.698 10.673", "Ir 9.512 5.492 12.907", "Ir 10.866 6.271 15.144", "Ir 12.226 7.038 17.346", "Ir 13.463 8.061 19.522", "P 9.235 6.082 19.628"]}}, "clean_slab_r2SCAN": {"work_function_eV": 5.52, "largest_move_from_the_crystal's_sites_ang": 0.06}, "rigid_opening_with_guests_r2SCAN": {"columns": ["opening_ang", "energy_J_per_m2", "traction_GPa"], "rows": ["0 | 0.0 | 0.63", "0.25 | 0.468 | 30.5", "0.45 | 1.14 | 34.7", "0.65 | 1.812 | 31.7", "0.9 | 2.521 | 24.9", "1.4 | 3.439 | 12.8", "2.2 | 4.032 | 3.8", "apart | 4.286 | –"]}, "rigid_opening_clean_r2SCAN": {"columns": ["opening_ang", "energy_J_per_m2", "traction_GPa"], "rows": ["0 | 0.0 | 0.13", "0.25 | 0.559 | 36.9", "0.45 | 1.374 | 42.5", "0.65 | 2.193 | 38.8", "0.9 | 3.059 | 30.3", "1.4 | 4.162 | 15.0", "2.2 | 4.844 | 4.21", "apart | 5.117 | –"]}, "run_times": ["r²SCAN relaxation of the crystal, in VASP (1 atoms): 229 s on 16 vCPUs (AMD EPYC).", "a search of cuts and their faces on the learned potential PET-MAD (7 atoms): 72 s on 16 vCPUs (Intel Xeon).", "r²SCAN relaxation of a slab, in VASP (7 atoms): 129 s on 16 vCPUs (AMD EPYC).", "r²SCAN trial of moments, in VASP (7 atoms): 237 s on 16 vCPUs (Intel Xeon).", "r²SCAN relaxation of a slab, from a shake, in VASP (7 atoms): 463 s on 16 vCPUs (Intel Xeon).", "a search of faces in a wider cell on the learned potential PET-MAD (28 atoms): 228 s on 16 vCPUs (AMD EPYC).", "r²SCAN relaxation of a slab, in VASP, 2 runs (28 atoms): 318 to 2,949 s each on 32 vCPUs (AMD EPYC).", "r²SCAN trial of moments, in VASP (28 atoms): 802 s on 32 vCPUs (AMD EPYC).", "r²SCAN relaxation of a slab, from a shake, in VASP (28 atoms): 2,228 s on 32 vCPUs (AMD EPYC).", "a search of a guest's sites on the learned potential PET-MAD (28 atoms): 116 s on 16 vCPUs (AMD EPYC).", "r²SCAN single point of the closed cell, in VASP, 3 runs (28 atoms): 291 to 2,934 s each on 32 vCPUs (AMD EPYC).", "r²SCAN single point of a slab, in VASP, 4 runs (28 atoms): 867 to 10,739 s each on 32 vCPUs (AMD EPYC, Intel Xeon).", "r²SCAN single point of a partly opened cut, in VASP, 12 runs (28 atoms): 610 to 7,223 s each on 32 vCPUs (AMD EPYC, Intel Xeon).", "PBEsol relaxation of the crystal, in VASP (1 atoms): 30 s on 16 vCPUs (AMD EPYC).", "PBEsol single point of the closed cell, in VASP, 2 runs (28 atoms): 295 to 1,538 s each on 32 vCPUs (AMD EPYC).", "PBEsol single point of a slab, in VASP, 4 runs (28 atoms): 320 to 2,216 s each on 32 vCPUs (AMD EPYC, Intel Xeon).", "PBEsol single point of a partly opened cut, in VASP, 2 runs (28 atoms): 283 to 1,858 s each on 32 vCPUs (AMD EPYC, Intel Xeon).", "RPBE relaxation of the crystal, in VASP (1 atoms): 33 s on 16 vCPUs (AMD EPYC).", "RPBE single point of the closed cell, in VASP, 2 runs (28 atoms): 279 to 1,627 s each on 32 vCPUs (AMD EPYC).", "RPBE single point of a slab, in VASP, 4 runs (28 atoms): 313 to 2,506 s each on 32 vCPUs (AMD EPYC, Intel Xeon).", "RPBE single point of a partly opened cut, in VASP, 2 runs (28 atoms): 412 to 2,205 s each on 32 vCPUs (AMD EPYC).", "r²SCAN+rVV10 single point of the closed cell, in VASP, 2 runs (28 atoms): 389 to 2,093 s each on 32 vCPUs (AMD EPYC, Intel Xeon).", "r²SCAN+rVV10 single point of a slab, in VASP, 4 runs (28 atoms): 949 to 6,245 s each on 32 vCPUs (AMD EPYC, Intel Xeon).", "r²SCAN+rVV10 single point of a partly opened cut, in VASP, 2 runs (28 atoms): 936 to 3,129 s each on 32 vCPUs (Intel Xeon).", "r²SCAN relaxation of the crystal with its guest, in VASP, 2 runs (28 atoms): 984 to 1,860 s each on 32 vCPUs (AMD EPYC, Intel Xeon)."]}